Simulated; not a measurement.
{"formula": "RaNb2O6", "space_group": "P2_1/c", "property": "orbital make-up of the electronic states", "method": {"name": "r²SCAN, with Löwdin's projections of the states", "program": "our DFT code", "known_error": "In our tests on 61 crystals, our DFT code and VASP agreed within 0.05 eV on a centre and 1 point on a share nine times in ten, but another choice of orbitals often changes a share by 10 to 60% of itself, and typically moves a centre by 0.1 eV, or by 0.3 for an early metal's d and 0.7 for a metal's p."}, "notes": ["Our DFT code projects the states on free atoms' orbitals, made orthogonal by Löwdin's method, and our own script averages over energy, so counts and shares are approximate.", "A shell's centre is the mean energy of the middle 80% of its filled states, over all its element's atoms, and its marks are the means around their 10% and 90% points. Its count includes its share of the bonds, so a formally empty shell has one too.", "What a shell has below the lowest energy that is counted, as in the 2s bands of N, O and F, is left out, so its count can be short.", "Energies are from the valence-band top, and states are counted down to −12 eV. A shell may have gaps between its marks, so its centre is a mean and needn't be a level. Weight in a distant band can pull a mark far out, and the centre too.", "The shares of the highest filled and the lowest empty state are means over any states that are degenerate with them. Those within 0.3 eV can differ, since a flatter band nearby can outweigh that state.", "The rest of the states lies in shells that aren't named, such as most elements' outer s, or in no orbital, as between the atoms. Most metals' empty p shells aren't projected on, so their neighbours' counts and shares take in part of that weight.", "The empty d shell of Ra is projected on for the shares, and not for the counts.", "The d shell of Ra is wide enough to take in part of the neighbours' states, so its weight in the filled states can be too high.", "The values leave out spin–orbit coupling.", "The remaining notes are on the crystal's structure and ground state.", "Nearly all the compounds of Ra from which the hull is built are copies of like elements' compounds, so a missing competing phase is likelier than usual.", "In a wide-gap oxide of Ti, V, Nb, Ta, Mo or W, the gap in r²SCAN is typically 0 to 15% below the measured edge of absorption, by our tests."], "values": {"filled_shells": {"Nb 4d": {"electrons_per_atom": 2.5, "centre_eV": -3.54, "lower_mark_eV": -4.8, "upper_mark_eV": -1.9}, "O 2p": {"electrons_per_atom": 4.9, "centre_eV": -2.2, "lower_mark_eV": -4.4, "upper_mark_eV": -0.6}}, "shares_within_0.3_eV_of_the_valence_band_top_percent": {"O 2p": 97, "Ra 6d": 1, "the rest": 2}, "shares_within_0.3_eV_of_the_conduction_band_bottom_percent": {"Nb 4d": 84, "O 2p": 13, "Ra 6d": 1, "the rest": 2}, "shares_of_the_highest_filled_state_percent": {"O 2p": 99, "the rest": 1}, "shares_of_the_lowest_empty_state_percent": {"Nb 4d": 84, "O 2p": 14, "the rest": 2}}, "structure": {"cell": {"a": 4.015, "b": 6.145, "c": 10.484, "beta": 90.43}, "sites": [["Ra", "2a", 0, 0, 0], ["Nb", "4e", 0.4587, 0.043, 0.3495], ["O", "4e", 0.0003, 0.5741, 0.154], ["O", "4e", 0.4987, 0.6288, 0.6998], ["O", "4e", 0.503, 0.1942, 0.534]], "relaxed_in": "r²SCAN", "starting_structure": "a guess, made by putting other elements into another crystal's structure, with its cell estimated from like compounds, by learned potentials and a fit to DFT's volumes"}, "ground_state": {"method": "r²SCAN", "program": "our DFT code", "energy_above_hull_meV_per_atom": 0, "magnetic_order": "none"}, "run_times": {"this_property": ["Our DFT code, r²SCAN single point with density of states, 2 runs (18 atoms, 72 k-points, 756-point k-mesh for the density of states): 30 to 48 s each on 16 vCPUs.", "Of these, the runs added for the analysis of the shells (methods run: r²SCAN) used 8.0 vCPU-minutes.", "Of these, the runs added for the analysis of the band edges (methods run: r²SCAN) used 13 vCPU-minutes.", "A calculation may also rest on runs that weren't added for it."]}}